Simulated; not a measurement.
{"property": "segregation of a dopant, solute or vacancy to a planar fault", "host": "InAs", "host_structure": "zinc-blende", "fault": "antiphase boundary on (1 1 0)", "guest": "Al on a site of In, neutral", "series": ["Guests on sites of In at the antiphase boundary on (1 1 0) in zinc-blende InAs"], "definition": "A segregation energy is that of the cell with the guest at a site, less that with it at the reference, 7.5 Å from the fault's middle. A negative one means that the fault binds the guest. The two elements change places across the boundary, so that as built like atoms bond, as many of each. As the clean fault relaxed, its two sides moved 0.6 Å sideways from the ideal structure's. The record is for this charge alone, which needn't be the stable one.", "method": "r²SCAN, with plane waves and PAW, in a fixed periodic cell of 128 sites, in which the faults lie 17 Å apart and the guest 10.6 Å from its images. The learned potential PET-MAD, which knows no charge, relaxed 16 starts, with the guest or its neighbours pushed off each site. r²SCAN relaxed every atom, from each ideal site, shaken and without symmetry. The plane waves faded out smoothly about a cutoff of 390 eV, with Gaussian smearing of 0.01 eV, and energies are taken to zero width. The k-mesh was 2×2×1, shifted off Γ. The DFT code's search for lower electronic states ran on each final structure, and included magnetic ones. HSE06 and PBEsol repeated the main sites as single points on r²SCAN's structures, at 300 and 300 eV. The structures were scaled by 0.996 for PBEsol, which brings the pure host to that functional's own volume. There is no spin–orbit coupling, and no vibration or temperature. Neighbours are listed out to 3.23 Å, or to 1.22 times the nearest one's distance if that is more.", "known_errors": "No segregation energy has been checked against a measurement. Wider or longer cells moved ten guests' energies by 0.003 eV (3%) on average, and at most by 0.019. A search with about three times the starts, and harder shakes, changed one of 32 cases drawn at random by over 0.01 eV: an interstitial H, by 0.08. None of those guests had a lone pair.", "doubts": ["Some of these results are doubtful; see the notes after them."], "segregation_energy_on_the_site_nearest_the_fault's_middle_eV": {"r2SCAN": 0.201, "HSE06": 0.186, "PBEsol": 0.191}, "agreement": "The methods agree on the sign. They span 0.015, or 8% of their mean size.", "lowest_site_near_the_fault": {"height_ang": -3.22, "segregation_energy_eV": {"r2SCAN": 0.059, "HSE06": 0.057, "PBEsol": 0.052}}, "sites": [{"height_ang": -1.04, "segregation_energy_eV": {"r2SCAN": 0.201, "HSE06": 0.186, "PBEsol": 0.191}, "r2SCAN": {"without_the_guest": {"neighbours_ang": "1 As at 2.645, 2 As at 2.674, 1 In at 2.766", "bader_charge_e": 0.59}, "neighbours_ang": "1 As at 2.478, 2 As at 2.517, 1 In at 2.683", "move_off_the_site_ang": 0.1, "bader_charge_e": 1.83, "gap_on_a_mesh_that_misses_the_band_edges_eV": 1.32}}, {"height_ang": -3.22, "segregation_energy_eV": {"r2SCAN": 0.059, "HSE06": 0.057, "PBEsol": 0.052}, "r2SCAN": {"without_the_guest": {"neighbours_ang": "2 As at 2.641, 1 As at 2.658, 1 As at 2.696", "bader_charge_e": 0.84}, "neighbours_ang": "2 As at 2.485, 1 As at 2.500, 1 As at 2.549", "move_off_the_site_ang": 0.01, "bader_charge_e": 2.04, "gap_on_a_mesh_that_misses_the_band_edges_eV": 1.31}}, {"height_ang": -5.46, "segregation_energy_eV": {"r2SCAN": -0.031}, "r2SCAN": {"without_the_guest": {"neighbours_ang": "2 As at 2.638, 2 As at 2.645", "bader_charge_e": 0.84}, "neighbours_ang": "1 As at 2.476, 1 As at 2.487, 2 As at 2.495", "move_off_the_site_ang": 0.01, "bader_charge_e": 2.06, "gap_on_a_mesh_that_misses_the_band_edges_eV": 1.31}}, {"height_ang": -7.54, "role": "the reference", "stands_at_eV": 0.0, "r2SCAN": {"without_the_guest": {"neighbours_ang": "3 As at 2.647, 1 As at 2.651", "bader_charge_e": 0.84}, "neighbours_ang": "3 As at 2.494, 1 As at 2.496", "move_off_the_site_ang": 0.02, "bader_charge_e": 2.06, "gap_on_a_mesh_that_misses_the_band_edges_eV": 1.31}}], "relaxation_volume_at_the_reference_from_the_cell's_pressure_r2SCAN_ang3": -13.1, "clean_fault_r2SCAN": {"energy_mJ_per_m2": 436, "expansion_along_the_normal_ang": 0.04, "volume_for_each_site_ang3": 28.57}, "perfect_crystal_r2SCAN": {"space_group": "F-43m (216)", "unstrained_cell_to_which_the_indices_refer": {"a_ang": 6.109, "b_ang": 6.109, "c_ang": 6.109, "alpha": 90.0, "beta": 90.0, "gamma": 90.0}, "bulk_modulus_at_fixed_shape_and_sites_GPa": 57, "unstrained_gap_eV": 0.09}, "structures_r2SCAN": {"about": "The atoms are those nearest the guest, in Å from it, with z along the fault's normal.", "cell_ang": [[8.64, -6.109, 0.0], [8.64, 6.109, 0.0], [0.0, 0.0, 34.639]], "at_a_height_of_-1.04_ang": ["Al 0.000 0.000 0.000", "As -0.001 -1.358 -2.072", "As 2.071 1.431 0.021", "As -2.071 1.430 0.021", "In -0.001 -1.772 2.014", "As 2.138 2.607 2.184", "As -2.139 2.607 2.183", "In -2.152 -2.929 -2.067", "In 2.151 -2.929 -2.067", "In 4.301 -0.085 0.081", "In -4.301 -0.085 0.081", "In 0.000 0.071 -4.307", "In 2.141 3.123 -2.091", "In -2.142 3.123 -2.091", "As 0.000 -0.544 4.376", "As 2.125 -3.433 2.191", "As -2.126 -3.432 2.191", "In 0.000 4.216 2.156"], "at_the_reference": ["Al 0.000 0.000 0.000", "As 0.000 -1.452 -2.024", "As -2.043 1.432 -0.053", "As 2.043 1.432 -0.053", "As 0.000 -1.436 2.041", "In -2.141 -3.016 2.063", "In 2.140 -3.017 2.063", "In -2.138 3.023 2.069", "In 2.138 3.023 2.069", "In 0.000 0.003 -4.244", "In 0.000 0.024 4.282", "In 4.286 -0.005 0.016", "In -4.286 -0.005 0.016", "In -2.139 3.021 -2.186", "In 2.139 3.021 -2.186", "In -2.143 -3.025 -2.185", "In 2.143 -3.025 -2.185"]}, "notes_on_the_results": {"doubts": ["The two farthest sites differ by 0.031 eV, or 15% of the largest energy near the fault, so the reference is that uncertain."]}, "run_times": ["r²SCAN relaxation of the perfect crystal, in the DFT code (2 atoms): 10 s on 8 vCPUs (AMD EPYC).", "a search of a boundary's structures on the learned potential PET-MAD (32 atoms): 30 s on 16 vCPUs (AMD EPYC).", "r²SCAN relaxation of a fault, with single points of it and of the perfect crystal, in the DFT code (32 atoms): 606 s on 16 vCPUs (AMD EPYC 9755).", "a search of a guest's sites and forms on the learned potential PET-MAD (128 atoms): 45 s on 16 vCPUs (Intel Xeon).", "r²SCAN runs of the wide cell without a guest, in the DFT code, 2 runs (128 atoms): 26 to 507 s each on 16 vCPUs (AMD EPYC, Intel Xeon).", "r²SCAN relaxation and single point of a guest at one site, in the DFT code, 4 runs (128 atoms): 383 to 853 s each on 16 vCPUs (AMD EPYC, Intel Xeon).", "HSE06 single points on r²SCAN's structures, in the DFT code (128 atoms): 2,523 s on 32 vCPUs (AMD EPYC 9755).", "PBEsol search for the perfect crystal's volume, in the DFT code (2 atoms): 4 s on 8 vCPUs (AMD EPYC).", "PBEsol single points on r²SCAN's structures, in the DFT code, 3 runs (128 atoms): 160 to 203 s each on 16 vCPUs (AMD EPYC 9755, Intel Xeon)."]}